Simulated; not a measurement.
{"material": "I4/mmm Rb₂HgO₂(001) on F-43m ScNiBi(100)", "family": "junctions of semiconductors and insulators", "design": {"substrate": "ScNiBi", "film": "Rb2HgO2", "fit": 1}, "method": "One abrupt interface between two stoichiometric slabs in vacuum, at 0 K, with the film strained to the substrate. Indices are on the axes of each space group's standard setting. Each crystal was relaxed beforehand in r²SCAN+rVV10 in VASP. The learned potential PET-MAD ranked its faces and endings, and with D3 chose the arrangement, and but for magnetic metals and some other magnets set the film's thinning and inner displacements and each slab's far face, which DFT holds as they are. r²SCAN+rVV10 in our DFT code (PAW, 480 eV, dipole correction) relaxed up to 6 Å on each side of the interface, and the same atoms of each slab alone, for up to three pairs of endings. The values are those of the pair with the highest work of separation less the cost of its two cuts, which is the potential's less what the bare slabs gain in DFT. Band edges are those of the unstrained bulk crystals in HSE06, plus any spin–orbit shift from r²SCAN in VASP, lined up by the atoms' potentials in each slab's middle, and followed to the interface along any field there.", "check_against_measurements": {"summary": "The valence offsets were compared with published measurements on 103 pairs, whatever face was measured, and the conduction offsets on 40, many of them derived from measured gaps. They were 0.91 and 0.93 eV off (root mean square). Half of the valence offsets were within 0.38 eV, but 19 missed by over 1 eV, and the worst by 3.9 eV. Sorted afterwards, those with a face that is said to be made neutral by a partly filled plane, or with a warning of a field, did no better than predicting no change, and those with a gap of over 6 eV were about 1.2 eV off. The work and the dipole are unchecked. About a fifth of the library was added after this comparison: most of its magnets, ordered alloys and semimetals, every crystal of over 24 atoms, and those with Pr, Nd or a noble gas.", "properties": {"valence offset": {"bar": "missed, with a mean error in a change of 0.92 eV, against a bar of 0.35 and 1.76 for predicting no change", "least_change_taken_as_resolved": "0.95 eV"}, "conduction offset": {"bar": "missed, with a mean error in a change of 0.70 eV, against a bar of 0.35 and 1.42 for predicting no change", "least_change_taken_as_resolved": "0.95 eV"}}}, "known_limit": "Our DFT code often warns that a k-mesh, which is shifted off Γ, lacks the crystal's symmetry. For 107 bulk crystals with that warning, the HSE06 gaps were within 0.1 eV of VASP's. Its effect on the slabs is untested.", "warnings": ["Spin–orbit coupling may close or invert ScNiBi's gap, which these edges don't allow for, so they may be out by a few tenths of an eV.", "Nothing tests how far the two crystals would react in time, or whether this interface could be grown. Other faces, endings or oxygen contents can give very different values."], "caution": "Some of these results are doubtful; see the notes after them.", "substrate": {"formula": "ScNiBi", "space_group": "F-43m", "lattice_lengths_A": [6.195, 6.195, 6.195], "face": "(100)", "cells_in_the_ending": 2, "outer_planes_before_relaxing": "Ni, Sc₂Bi₂ at 1.5 Å", "on_the_relaxed_bare_face": "each element's outermost atom lies at a depth of 0.0 Å for Ni, 1.0 Å for Bi and 1.3 Å for Sc", "hse06_gap_eV": 0.2, "r2scan_rvv10_gap_without_spin_orbit_coupling_eV": 0.26, "spin_orbit_coupling_included": true, "bare_ionisation_energy_eV": 3.69, "bare_electron_affinity_eV": 3.49}, "film": {"formula": "Rb2HgO2", "space_group": "I4/mmm", "lattice_lengths_A": [4.087, 4.087, 14.263], "face": "(001)", "cells_in_the_ending": 1, "outer_planes_before_relaxing": "Rb, O at 0.4 Å, Hg at 2.4 Å", "on_the_relaxed_bare_face": "each element's outermost atom lies at a depth of 0.0 Å for Rb, 0.6 Å for O and 2.5 Å for Hg", "note": "The lattice lengths are the unstrained crystal's, and the bare levels the strained film's.", "hse06_gap_eV": 3.39, "r2scan_rvv10_gap_without_spin_orbit_coupling_eV": 2.46, "spin_orbit_coupling_included": true, "bare_ionisation_energy_eV": 3.22, "bare_electron_affinity_eV": -0.17}, "fit": "5 cells of Rb₂HgO₂(001) on 4 of ScNiBi(100), with [120] along [01-1], in 76.8 Å² and 171 atoms; the film is strained by −4.1% and −4.1% in the plane and +2.6% along its normal", "values": {"valence_offset_eV": -1.79, "conduction_offset_eV": 1.4, "work_of_separation_J_per_m2": 0.51, "shortest_distance_across_A": 1.84, "interface_dipole_eV": -2.25, "alignment": "straddling (type I), with the lower conduction edge in ScNiBi and the higher valence edge in ScNiBi"}, "standard_errors": {}, "definitions": {"valence_offset_eV": "The film's valence edge less the substrate's.", "conduction_offset_eV": "The film's conduction edge less the substrate's.", "work_of_separation_J_per_m2": "The energy to part the interface into two relaxed slabs, with the film still strained.", "shortest_distance_across_A": "The shortest distance between an atom of the substrate and one of the film.", "interface_dipole_eV": "How far joining raises the film's levels against the substrate's, from where a common vacuum level puts them."}, "search": ["the learned potential PET-MAD, with D3's dispersion, relaxed 32 placings, and has a work of separation of 0.54 J/m² for this one", "ScNiBi(100) is made neutral by a partly filled outer plane, and ends, before relaxing and in 2 cells of its face, in Ni, Sc₂Bi₂ at 1.5 Å", "Rb₂HgO₂ ends, before relaxing and in one cell of its face, in Rb, O at 0.4 Å, Hg at 2.4 Å"], "other_endings": [], "bonding": "shortest distance across 1.84 Å (O–Ni, the film's atom first); contacts within 1.17 times their covalent radii and 0.7 Å of both atoms' shortest: O–Ni 1.3 per nm² at 1.84 Å, Rb–Ni 1.3 per nm² at 3.02 Å, Rb–Bi 5.2 per nm² at 3.64–3.91 Å, Rb–Sc 3.9 per nm² at 3.83–4.21 Å", "structure": {"cell_A": [[0.0, 8.761, 0.0], [-8.761, 0.0, 0.0], [0.0, 0.0, 60.48]], "symbols": "Ni Sc Bi Sc Bi Ni Ni Sc Bi Sc Bi Ni Ni Sc Bi Sc Bi Ni Ni Sc Bi Sc Bi Ni Ni Sc Bi Sc Bi Ni Ni Sc Bi Sc Bi Ni Ni Sc Bi Sc Bi Ni Ni Sc Bi Sc Bi Ni Ni Sc Bi Sc Bi Ni Ni Sc Bi Sc Bi Ni Ni Sc Bi Sc Bi Ni Ni Sc Bi Sc Bi Ni Ni Sc Bi Sc Bi Ni Ni Sc Bi Sc Bi Ni Ni Sc Bi Sc Bi Ni Ni Sc Bi Sc Bi Ni Rb O Hg O Rb Rb O Hg O Rb Rb O Hg O Rb Rb O Hg O Rb Rb O Hg O Rb Rb O Hg O Rb Rb O Hg O Rb Rb O Hg O Rb Rb O Hg O Rb Rb O Hg O Rb Rb O Hg O Rb Rb O Hg O Rb Rb O Hg O Rb Rb O Hg O Rb Rb O Hg O Rb", "substrate_atoms": 96, "positions_from_the_learned_potential_A": [[-6.58, 4.38, 7.13], [-6.57, 2.29, 8.43], [-0.14, 4.39, 8.17], [-6.57, 6.49, 8.43], [-4.25, 4.39, 8.17], [-0.0, 2.19, 9.87], [-0.0, 6.58, 9.87], [-4.38, 4.38, 11.36], [-2.19, 2.19, 11.44], [-0.0, 4.38, 11.36], [-2.19, 6.57, 11.44], [-6.57, 4.38, 12.95], [-2.19, 4.38, 12.95], [-2.19, 6.57, 14.49], [-8.76, 4.38, 14.49], [-2.19, 2.19, 14.49], [-0.0, 8.76, 14.49], [0.0, 2.19, 16.04], [0.0, 6.57, 16.04], [-4.38, 4.38, 17.59], [-6.57, 6.57, 17.59], [0.0, 4.38, 17.59], [-6.57, 2.19, 17.59], [-6.57, 4.38, 19.14], [-2.19, 4.38, 19.14], [-6.57, 2.19, 20.69], [-0.0, 4.38, 20.69], [-6.57, 6.57, 20.69], [-4.38, 4.38, 20.69], [0.0, 2.19, 22.24], [-8.76, 6.57, 22.24], [-4.38, 4.38, 23.79], [-6.57, 6.57, 23.79], [0.0, 4.38, 23.79], [-6.57, 2.19, 23.79], [-6.57, 4.38, 25.34], [-2.19, 4.38, 25.34], [-2.19, 6.58, 26.92], [-0.0, 4.38, 26.84], [-2.19, 2.18, 26.93], [-8.76, 0.0, 26.85], [-8.75, 2.17, 28.41], [-8.74, 6.58, 28.4], [-8.61, 8.75, 29.89], [-6.56, 6.51, 30.06], [-0.05, 4.37, 29.82], [-6.58, 2.25, 30.09], [-2.18, 4.39, 31.01], [-2.2, 0.0, 7.13], [-2.19, 6.67, 8.43], [-4.52, 0.01, 8.17], [-2.19, 2.11, 8.43], [-8.63, 0.01, 8.17], [-4.38, 6.58, 9.87], [-4.38, 2.2, 9.87], [-0.0, 0.0, 11.36], [-6.57, 6.57, 11.44], [-4.38, 0.0, 11.36], [-6.57, 2.19, 11.44], [-2.19, 8.76, 12.95], [-6.57, 8.76, 12.95], [-6.57, 2.19, 14.49], [-4.38, 8.76, 14.49], [-6.57, 6.57, 14.49], [-4.38, 4.38, 14.49], [-4.38, 6.57, 16.04], [-4.38, 2.19, 16.04], [0.0, 0.0, 17.59], [-2.19, 2.19, 17.59], [-4.38, 0.0, 17.59], [-2.19, 6.57, 17.59], [-2.19, 0.0, 19.14], [-6.57, 0.0, 19.14], [-2.19, 6.57, 20.69], [-4.38, 8.76, 20.69], [-2.19, 2.19, 20.69], [-0.0, 8.76, 20.69], [-4.38, 6.57, 22.24], [-4.38, 2.19, 22.24], [0.0, 0.0, 23.79], [-2.19, 2.19, 23.79], [-4.38, 0.0, 23.79], [-2.19, 6.57, 23.79], [-2.19, 8.76, 25.34], [-6.57, 0.0, 25.34], [-6.57, 2.19, 26.92], [-4.38, 0.0, 26.85], [-6.57, 6.57, 26.9], [-4.38, 4.38, 26.84], [-4.38, 6.58, 28.41], [-4.4, 2.18, 28.42], [-4.33, 4.39, 29.82], [-2.19, 2.04, 30.11], [-4.53, 0.01, 29.9], [-2.18, 6.74, 30.09], [-6.58, 8.73, 31.55], [-5.72, 2.5, 53.35], [-8.35, 3.37, 52.75], [-8.36, 3.37, 50.78], [-3.1, 1.62, 48.81], [-5.73, 2.5, 48.31], [-8.36, 3.37, 45.97], [-5.73, 2.49, 45.47], [-5.73, 2.49, 43.48], [-5.73, 2.49, 41.5], [-8.36, 3.37, 40.99], [-5.73, 2.5, 38.65], [-8.33, 3.38, 38.23], [-8.32, 3.31, 36.26], [-3.25, 1.55, 34.33], [-5.64, 2.71, 33.6], [-2.22, 4.25, 53.35], [-4.85, 5.12, 52.75], [-4.85, 5.12, 50.78], [-8.36, 3.37, 48.81], [-2.22, 4.25, 48.31], [-4.85, 5.12, 45.97], [-2.23, 4.25, 45.47], [-2.23, 4.25, 43.48], [-2.23, 4.25, 41.5], [-4.85, 5.12, 40.99], [-2.22, 4.25, 38.65], [-4.88, 5.11, 38.23], [-4.9, 5.21, 36.26], [-8.33, 3.22, 34.3], [-2.23, 4.24, 34.05], [-3.97, 7.75, 53.35], [-6.6, 8.63, 52.75], [-6.61, 8.63, 50.78], [-1.35, 6.88, 48.81], [-3.98, 7.75, 48.31], [-6.6, 8.63, 45.97], [-3.98, 7.75, 45.47], [-3.98, 7.75, 43.48], [-3.98, 7.75, 41.5], [-6.61, 8.63, 40.99], [-3.98, 7.75, 38.65], [-6.6, 8.63, 37.38], [-6.6, 8.64, 35.43], [-1.18, 6.93, 34.32], [-3.75, 7.65, 33.49], [-0.47, 0.75, 53.35], [-3.1, 1.62, 52.75], [-3.1, 1.62, 50.78], [-6.61, 8.63, 48.81], [-0.47, 0.74, 48.31], [-3.1, 1.62, 45.97], [-0.47, 0.74, 45.47], [-0.47, 0.74, 43.48], [-0.47, 0.74, 41.5], [-3.1, 1.62, 40.99], [-0.47, 0.74, 38.65], [-3.09, 1.59, 38.25], [-3.16, 1.55, 36.29], [-6.6, 8.65, 33.37], [-0.7, 0.84, 33.49], [-7.48, 6.0, 53.35], [-1.34, 6.88, 52.75], [-1.35, 6.88, 50.78], [-4.85, 5.12, 48.81], [-7.48, 6.0, 48.31], [-1.35, 6.88, 45.97], [-7.48, 6.0, 45.47], [-7.48, 6.0, 43.48], [-7.48, 6.0, 41.5], [-1.35, 6.88, 40.99], [-7.48, 6.0, 38.65], [-1.37, 6.9, 38.25], [-1.28, 6.94, 36.28], [-4.89, 5.3, 34.31], [-7.56, 5.8, 33.52]], "relaxed_positions_A": [[-6.58, 4.38, 7.13], [-6.57, 2.29, 8.43], [-0.14, 4.39, 8.17], [-6.57, 6.49, 8.43], [-4.25, 4.39, 8.17], [-0.0, 2.19, 9.87], [-0.0, 6.58, 9.87], [-4.38, 4.38, 11.36], [-2.19, 2.19, 11.44], [-0.0, 4.38, 11.36], [-2.19, 6.57, 11.44], [-6.57, 4.38, 12.95], [-2.19, 4.38, 12.95], [-2.19, 6.57, 14.49], [-8.76, 4.38, 14.49], [-2.19, 2.19, 14.49], [0.0, 8.76, 14.49], [0.0, 2.19, 16.04], [0.0, 6.57, 16.04], [-4.38, 4.38, 17.59], [-6.57, 6.57, 17.59], [0.0, 4.38, 17.59], [-6.57, 2.19, 17.59], [-6.57, 4.38, 19.14], [-2.19, 4.38, 19.14], [-6.57, 2.19, 20.69], [0.0, 4.38, 20.69], [-6.57, 6.57, 20.69], [-4.38, 4.38, 20.69], [0.0, 2.19, 22.24], [-8.76, 6.57, 22.24], [-4.38, 4.38, 23.79], [-6.57, 6.57, 23.79], [0.0, 4.38, 23.79], [-6.57, 2.19, 23.79], [-6.57, 4.38, 25.34], [-2.19, 4.38, 25.34], [-2.19, 6.56, 26.92], [0.0, 4.38, 26.85], [-2.19, 2.19, 26.92], [-8.77, -0.0, 26.86], [-8.75, 2.17, 28.41], [-8.75, 6.57, 28.4], [-8.58, 8.74, 29.89], [-6.56, 6.47, 30.09], [-0.03, 4.36, 29.84], [-6.58, 2.27, 30.1], [-2.19, 4.38, 30.96], [-2.2, 0.0, 7.13], [-2.19, 6.67, 8.43], [-4.52, 0.01, 8.17], [-2.19, 2.11, 8.43], [-8.63, 0.01, 8.17], [-4.38, 6.58, 9.87], [-4.38, 2.2, 9.87], [-0.0, 0.0, 11.36], [-6.57, 6.57, 11.44], [-4.38, 0.0, 11.36], [-6.57, 2.19, 11.44], [-2.19, 8.76, 12.95], [-6.57, 8.76, 12.95], [-6.57, 2.19, 14.49], [-4.38, 8.76, 14.49], [-6.57, 6.57, 14.49], [-4.38, 4.38, 14.49], [-4.38, 6.57, 16.04], [-4.38, 2.19, 16.04], [0.0, 0.0, 17.59], [-2.19, 2.19, 17.59], [-4.38, 0.0, 17.59], [-2.19, 6.57, 17.59], [-2.19, 0.0, 19.14], [-6.57, 0.0, 19.14], [-2.19, 6.57, 20.69], [-4.38, 8.76, 20.69], [-2.19, 2.19, 20.69], [0.0, 8.76, 20.69], [-4.38, 6.57, 22.24], [-4.38, 2.19, 22.24], [0.0, 0.0, 23.79], [-2.19, 2.19, 23.79], [-4.38, 0.0, 23.79], [-2.19, 6.57, 23.79], [-2.19, 8.76, 25.34], [-6.57, 0.0, 25.34], [-6.57, 2.17, 26.92], [-4.37, -0.0, 26.86], [-6.57, 6.58, 26.91], [-4.38, 4.38, 26.85], [-4.39, 6.58, 28.41], [-4.4, 2.18, 28.41], [-4.35, 4.38, 29.84], [-2.2, 2.0, 30.1], [-4.56, 0.0, 29.9], [-2.18, 6.75, 30.1], [-6.58, 8.74, 31.56], [-5.72, 2.51, 53.34], [-8.35, 3.38, 52.75], [-8.36, 3.38, 50.78], [-3.1, 1.63, 48.81], [-5.73, 2.51, 48.31], [-8.36, 3.38, 45.96], [-5.73, 2.51, 45.46], [-5.73, 2.51, 43.48], [-5.73, 2.51, 41.49], [-8.36, 3.38, 40.99], [-5.73, 2.51, 38.65], [-8.33, 3.4, 38.24], [-8.32, 3.33, 36.27], [-3.24, 1.58, 34.34], [-5.66, 2.69, 33.59], [-2.22, 4.26, 53.34], [-4.85, 5.14, 52.75], [-4.85, 5.14, 50.78], [-8.36, 3.38, 48.81], [-2.22, 4.26, 48.31], [-4.85, 5.14, 45.96], [-2.22, 4.26, 45.46], [-2.22, 4.26, 43.48], [-2.22, 4.26, 41.49], [-4.85, 5.14, 40.99], [-2.22, 4.26, 38.65], [-4.87, 5.12, 38.24], [-4.89, 5.2, 36.27], [-8.33, 3.26, 34.32], [-2.22, 4.26, 33.98], [-3.97, 7.77, 53.34], [-6.6, 8.64, 52.75], [-6.6, 8.64, 50.78], [-1.35, 6.89, 48.81], [-3.98, 7.76, 48.31], [-6.6, 8.64, 45.96], [-3.98, 7.76, 45.46], [-3.98, 7.76, 43.48], [-3.98, 7.76, 41.49], [-6.6, 8.64, 40.99], [-3.98, 7.76, 38.65], [-6.6, 8.64, 37.41], [-6.6, 8.66, 35.45], [-1.2, 6.95, 34.34], [-3.77, 7.67, 33.52], [-0.47, 0.76, 53.34], [-3.1, 1.63, 52.75], [-3.1, 1.63, 50.78], [-6.61, 8.64, 48.81], [-0.47, 0.75, 48.31], [-3.1, 1.63, 45.96], [-0.47, 0.75, 45.46], [-0.47, 0.75, 43.48], [-0.47, 0.75, 41.49], [-3.1, 1.63, 40.99], [-0.47, 0.75, 38.65], [-3.08, 1.61, 38.26], [-3.16, 1.58, 36.29], [-6.6, 8.65, 33.4], [-0.68, 0.85, 33.52], [-7.48, 6.01, 53.34], [-1.34, 6.89, 52.75], [-1.35, 6.89, 50.78], [-4.85, 5.13, 48.81], [-7.48, 6.01, 48.31], [-1.35, 6.89, 45.96], [-7.48, 6.01, 45.46], [-7.48, 6.01, 43.48], [-7.48, 6.01, 41.49], [-1.35, 6.89, 40.99], [-7.48, 6.01, 38.65], [-1.36, 6.91, 38.26], [-1.29, 6.94, 36.29], [-4.88, 5.29, 34.32], [-7.54, 5.87, 33.56]], "largest_force_eV_per_A": 0.026}, "notes_on_the_results": {"warnings": ["ScNiBi's bare levels, and so the dipole, are those of its partly filled plane, and may be far from a real surface's. So may the line-up, where the crystals hardly bond."]}, "run_times": ["structure search with the learned potential PET-MAD and D3 (171 atoms): 291 s on 16 vCPUs (AMD EPYC).", "r²SCAN+rVV10 potentials and edges of a bulk crystal in our DFT code, 2 runs (3 to 5 atoms): 5 to 10 s each on 16 vCPUs (AMD EPYC).", "HSE06 band edges of a bulk crystal in our DFT code, 2 runs (3 to 5 atoms): 7 to 8 s each on 16 vCPUs (AMD EPYC).", "r²SCAN+rVV10 relaxation of a slab in our DFT code, 3 runs (75 to 171 atoms): 60 to 546 s each on 16 vCPUs (AMD EPYC).", "r²SCAN+rVV10 single point of a slab in our DFT code (171 atoms): 342 s on 60 vCPUs (Intel Xeon).", "r²SCAN+rVV10 single point of a slab in our DFT code, 2 runs (75 to 96 atoms): 92 to 258 s each on 16 vCPUs (AMD EPYC)."]}